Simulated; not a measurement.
{"formula": "Ba2Pt7O18", "space_group": "P-1", "property": "Bader charges", "method": {"name": "r²SCAN, with Bader's analysis of the density", "program": "our DFT code", "known_error": "In our tests on over 100 crystals, our DFT code's and VASP's mean charges of an element differed by 0.01 e in the median, and by about 0.3 e at most, in perchlorates, where our DFT code's match a calculation with all the electrons."}, "notes": ["Sites are numbered by element in the order of the structure's list, and are given only where an element's atoms differ by 0.05 e or more.", "A Bader charge is not an oxidation state: in a salt it's usually smaller, and in an alloy it also counts how the atoms share the space.", "Our own script averages the atoms' charges, and gives any maximum of the density on a bond between two like atoms of a non-metal or metalloid to those atoms.", "The values leave out spin–orbit coupling.", "The remaining notes are on the crystal's structure and ground state.", "Where the moments lie on non-metals, the gap in r²SCAN can be far narrower than a hybrid functional's.", "r²SCAN can choose the wrong magnetic order, or give one to a crystal that really has none."], "caution": "The crystal's structure or ground state is in some doubt; see the notes after the results.", "structure": {"cell": {"a": 6.786, "b": 7.109, "c": 7.531, "alpha": 92.39, "beta": 95.78, "gamma": 114.37}, "sites": [["Ba", "2i", 0.3174, 0.689, 0.121], ["Pt", "1a", 0, 0, 0], ["Pt", "2i", 0.174, 0.3796, 0.6958], ["Pt", "2i", 0.1873, 0.8724, 0.6798], ["Pt", "2i", 0.4019, 0.2861, 0.3867], ["O", "2i", 0.0821, 0.2808, 0.9282], ["O", "2i", 0.085, 0.5983, 0.7737], ["O", "2i", 0.0973, 0.1098, 0.2619], ["O", "2i", 0.1173, 0.7791, 0.4266], ["O", "2i", 0.2726, 0.9969, 0.9317], ["O", "2i", 0.2948, 0.1739, 0.6198], ["O", "2i", 0.3092, 0.511, 0.4763], ["O", "2i", 0.4725, 0.5606, 0.8164], ["O", "2i", 0.4946, 0.9238, 0.6729]], "relaxed_in": "r²SCAN", "starting_structure": "a guess, made by putting other elements into another crystal's structure, and relaxing or resizing it with learned potentials"}, "values": {"mean_charges_e": {"Ba": 1.68, "Pt": 1.74, "O": -0.86}, "charges_of_unlike_sites_e": {"Pt1": 1.81, "Pt2": 1.73, "Pt3": 1.76, "Pt4": 1.69, "O1": -0.88, "O2": -0.9, "O3": -0.86, "O4": -0.75, "O5": -0.92, "O6": -0.92, "O7": -0.86, "O8": -0.91, "O9": -0.78}, "mean_basin_volumes_Å3": {"Ba": 21.6, "Pt": 12.2, "O": 11.1}}, "ground_state": {"method": "r²SCAN", "program": "our DFT code", "energy_above_hull_meV_per_atom": 0, "magnetic_order": "ferrimagnetic", "kind_of_order_is_decided_in_this_method": false}, "notes_on_the_results": {"notes": ["The remaining notes are on the crystal's structure and ground state.", "The magnetic order is undecided, since the lowest states are too close to rank with confidence."]}, "run_times": {"this_property": ["Our DFT code, r²SCAN single point with Bader charges (27 atoms, 315 k-points, spin-polarised): 8.5 min on 16 vCPUs (AMD EPYC)."]}}